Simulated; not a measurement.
{"formula": "Ba3Cu11", "space_group": "Immm", "property": "plasma frequency and Fermi velocity", "method": {"name": "r²SCAN", "program": "The DFT code and BoltzTraP2 26.3.1", "known_error": "In our tests on 28 metals, its plasma frequencies missed the measured ones by 13% in the median and were mostly too high, most of all in the magnets Fe and FeSn, at 1.7 and 2.6 times the measured."}, "notes": ["BoltzTraP2 interpolated the bands from 901 irreducible k-points. The sums over the Fermi surface are at 300 K, without spin–orbit coupling. The plasma frequency is Drude's, unscreened. All electrons are taken to have one mean free path λ, which isn't calculated. Correlations that make electrons heavier are left out."], "caution": "The crystal's structure or ground state is in some doubt; see the notes after the results.", "values": {"plasma_frequency_eV": 3.81, "rms_fermi_velocity_1e5_m_per_s": 5.2, "resistivity_times_mean_free_path_1e-16_ohm_m2": 18.9, "lowest_plasma_frequency_eV": 2.53, "highest_plasma_frequency_eV": 4.36, "resistivity_times_mean_free_path_along_best_axis_1e-16_ohm_m2": 15.2, "resistivity_times_mean_free_path_along_worst_axis_1e-16_ohm_m2": 35.6}, "structure": {"cell": {"a": 4.184, "b": 10.46, "c": 12.37}, "sites": [["Ba", "2a", 0, 0, 0], ["Ba", "4i", 0, 0, 0.3038], ["Cu", "2d", 0.5, 0, 0.5], ["Cu", "4h", 0, 0.2269, 0.5], ["Cu", "8l", 0, 0.2855, 0.1018], ["Cu", "8l", 0, 0.2859, 0.3035]], "relaxed_in": "r²SCAN", "starting_structure": "a guess, made by putting other elements into a known structure and scaling its cell"}, "ground_state": {"method": "r²SCAN", "program": "dft", "energy_above_hull_meV_per_atom": 43, "magnetic_order": "none"}, "notes_on_the_results": {"notes": ["The plasma frequency is 4.36 eV along a, 4.26 along c and 2.53 along b, with a root mean square of 3.81. On their own k-mesh, these sums have 0.40 states per eV and atom at the Fermi level.", "The resistivity times λ is 15.2 × 10⁻¹⁶ Ω m² along c, 15.5 along a and 35.6 along b, with a harmonic mean of 18.9.", "The remaining notes are on the crystal's structure and ground state.", "The crystal's relaxation moved far from the starting structure."]}, "run_times": {"this_property": ["r²SCAN single point with band energies, 8 runs (14 atoms, 160 k-points): from 13 s (bands at 135 k-points) to 38 s (bands at 320 k-points) on 16 vCPUs, summing to 3.7 min.", "BoltzTraP2, band interpolation and Boltzmann transport, 4 runs (14 atoms, 7 bands): from 3 s (60 irreducible k-points) to 6 s (901 irreducible k-points) on 4 vCPUs, summing to 16 s.", "Together these used 61 vCPU-minutes."]}}